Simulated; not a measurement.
{"reaction": "MoOCl3 + CH3CH(CH3)OH → MoO(CH3CH(CH3)O)Cl2 + HCl", "what": "Protolysis in the gas: the CH3CH(CH3)O of CH3CH(CH3)OH takes the place of Cl on Mo, and that leaves with its H.", "abbreviations": {"CH3CH(CH3)O": "isopropoxide"}, "about": "One reaction of two uncharged molecules in the gas. The first is a precursor for atomic layer or chemical vapour deposition, a fragment of one or the product of its earlier exchanges, and the other a co-reactant, etchant, by-product or radical that it may meet. Such reactions run where doses overlap, and are only analogues of those on a surface. The reaction was listed by rule, so the same pair may react faster in another way, and its molecules may never have been made. Each is taken as a monomer, though some, such as BH3 and many of Al's, dimerise. Formulas show which atoms are joined, and no multiple bonds.", "method": {"program": "PySCF 2.15.1, in Gaussian basis sets with density fitting. Elements beyond Kr have scalar-relativistic core potentials, and lighter ones no relativity.", "search": "The learned potential OrbMol-v2 searched each molecule's shapes, conformers and spins. It sought the path from random guesses with the bonds half made, and by drawing the free molecules together, and followed each saddle down on both sides. Isomers of one complex are taken to interconvert freely.", "structures": "The lowest few forms of each molecule and the lowest path's saddles were relaxed in ωB97X-D3(BJ), in def2-TZVP with def2-SVP on C and H. So were that path's intermediates, and the reactants' complex and the deepest one where the potential binds them by over 34 kJ/mol, in one whole spin. That functional also gave the harmonic vibrations (by finite differences), the dipoles, the Mayer bond orders and the Hirshfeld charges, whose free atoms are spherical, spin-restricted Hartree–Fock ones.", "energies": "Single points on those structures in def2-TZVPD, with no counterpoise correction. ωB97M-V is the main method, and each molecule has the spin that is lowest in it. Open shells are unrestricted, and so is a singlet saddle, pair's complex or molecule with a partly filled d shell, where ωB97X-D3(BJ) finds that lower. Those states were tested for stability only in that functional, from which the others start. The d⁰ molecules of Cr, Ru and Os were tested too, unless a doubt says otherwise, but are taken as open shells only where all four functionals prefer that by 8 kJ/mol or more, since exact exchange favours it. Other singlet molecules are restricted and untested. r²SCAN has no exact exchange, and usually puts barriers too low. Spin–orbit coupling is left out, but for the levels of free O, OH and halogen atoms, which are from separate first-order PBE0 runs in our DFT code.", "thermal_terms": "Ideal gases at 1 bar, of rigid rotors with unscaled harmonic vibrations, each in one conformer. The entropy of modes under about 100 cm⁻¹ is damped by Grimme's formula. All the methods share these terms.", "rates": "Transition-state theory from the free reactants over each saddle, with Eckart's tunnelling. That is in series with their meeting, as hard spheres 5 Å across, and with the products' parting, by detailed balance with such a meeting (or for a single product, with its falling apart at kT/h). They're forward rates, in the limit of high pressure, with any complex in a steady state. An error of 10 kJ/mol changes one eightfold at 300 °C. The shared entropies' error can be tenfold too, and isn't in the spread."}, "known_errors": ["Against measurements on small molecules, ωB97M-V missed three of our five marks. Its reaction enthalpies are off by 7 kJ/mol on average (8%) in 27 cases with no transition metal, which passed, and by 20 (24%) in 14 with one, which missed. Its 16 rates of abstraction are off threefold on average, which passed. Its 12 other rates are off twentyfold, and their changes between like cases by 106%, which missed. The worst are its only two of transition metals: Ti(NMe2)4 with NH3 is ten million times too slow, for no known reason, and Fe(CO)4 with H2, which changes spin, 20,000 times too fast. Its 20 activation energies are off by 7 kJ/mol (42%), which missed. In that order CCSD(T), which lacks that Ti case, is off by 6%, 16%, elevenfold, eightfold and 21%. Four more cases have no calculated rate. Nearly all the rates are of silanes and germanes, and none is of Mo, W, Ru, Rh or Ir, nor of an exchange between centres, a silylation, an addition to an oxo or a transfer of O.", "In 47 random cases with a rate, most of them small, a separate search from other random starts gave one over ten times higher in 1 (2%), by 300,000 times, and over ten times lower in 2.", "DFT refines only the potential's lowest saddle for a stage, unless that fails. "], "molecules": {"MoOCl3": {"spin": "doublet", "reacting_bonds": ["Mo–Cl 2.24 Å, order 1.09"], "charges_e": ["Mo +0.76"], "dipole_D": 0.93, "symmetry_number": 1}, "CH3CH(CH3)OH": {"spin": "singlet", "reacting_bonds": ["H–O 0.96 Å, order 0.98"], "dipole_D": 1.7, "symmetry_number": 1}, "MoO(CH3CH(CH3)O)Cl2": {"spin": "doublet", "reacting_bonds": ["Mo–O 1.83 Å, order 1.02"], "charges_e": ["Mo +0.80"], "dipole_D": 4.42, "symmetry_number": 1}, "HCl": {"spin": "singlet", "reacting_bonds": ["H–Cl 1.28 Å, order 0.99"], "dipole_D": 1.26, "symmetry_number": 1}}, "reaction_enthalpy_at_298_K_kJ_mol": {"ωB97M-V": -13.4, "PW6B95-D3(BJ)": -9.7, "PBE0-D3(BJ)": -8.0, "r²SCAN-D4": -10.4, "range": "5.4 kJ/mol, 52% of their mean size", "signs": "agree"}, "of_which_zero_point_kJ_mol": -9.5, "reaction_entropy_at_298_K_J_mol_K": -42.2, "ωB97M-V_reaction_free_energy_at_1_bar_kJ_mol": {"100 °C": 2.7, "200 °C": 7.4, "300 °C": 11.9, "400 °C": 16.4}, "paths": [{"whole_spin": "doublet", "tries": 160, "path": "The lowest found. A lower one may exist.", "stages": [{"saddle_between": "the reactants' complex and the products' complex, by descents on the potential, whose saddle is like this one", "imaginary_mode_cm-1": "266i", "enthalpy_over_the_free_reactants_at_298_K_kJ_mol": {"ωB97M-V": -26.6, "PW6B95-D3(BJ)": -20.5, "PBE0-D3(BJ)": -26.1, "r²SCAN-D4": -30.2, "range": "9.7 kJ/mol, 38% of their mean size", "signs": "agree"}, "of_which_zero_point_kJ_mol": -7.1, "entropy_at_298_K_J_mol_K": -196.0, "parting": ["Mo–Cl 2.63 Å, order 0.47", "H–O 1.54 Å, order 0.13"], "forming": ["Mo–O 1.93 Å, order 0.73", "H–Cl 1.37 Å, order 0.77"], "charge_on_the_first_reactants_atoms_e": -0.01, "spin_on_them": 0.95, "structure_Å": "Mo 0.00 0.00 0.00; Cl 0.67 1.68 1.91; Cl 0.59 -1.71 1.39; Cl -1.33 -1.32 -1.30; O 1.17 0.47 -1.04; C -3.46 2.53 0.41; H -2.93 3.48 0.61; H -4.41 2.76 -0.09; H -3.68 2.04 1.37; C -2.60 1.62 -0.47; H -3.13 0.67 -0.65; C -2.22 2.26 -1.79; H -1.60 1.57 -2.39; H -1.64 3.18 -1.62; H -3.12 2.50 -2.38; O -1.41 1.30 0.27; H -0.53 1.99 1.34"}], "lowest_complexes_found": [{"what": "the reactants' complex", "enthalpy_over_the_free_reactants_at_298_K_kJ_mol": {"ωB97M-V": -112.3, "PW6B95-D3(BJ)": -104.0, "PBE0-D3(BJ)": -106.3, "r²SCAN-D4": -104.4, "range": "8.3 kJ/mol, 8% of their mean size", "signs": "agree"}, "entropy_at_298_K_J_mol_K": -188.7, "parting": ["Mo–Cl 2.32 Å, order 0.91", "H–O 0.97 Å, order 0.92"], "forming": ["Mo–O 2.16 Å, order 0.33", "H–Cl 2.48 Å, order 0.03"], "charge_on_the_first_reactants_atoms_e": -0.25, "spin_on_them": 0.98}]}], "rates": {"°C": [100, 200, 300, 400], "log10_rate_constant_cm3_per_molecule_and_s": {"ωB97M-V": [-13.0, -13.6, -14.0, -14.3], "PW6B95-D3(BJ)": [-13.8, -14.3, -14.6, -14.7], "PBE0-D3(BJ)": [-13.1, -13.7, -14.1, -14.3], "r²SCAN-D4": [-12.5, -13.2, -13.7, -14.0], "range": [1.3, 1.1, 0.9, 0.7]}, "ωB97M-V_log10_chance_per_collision": [-3.5, -4.2, -4.6, -4.9], "ωB97M-V_limited_at_300_°C_by": "a saddle", "ωB97M-V_tunnelling_factor_at_the_highest_saddle": [1.0, 1.0, 1.0, 1.0]}, "doubts": ["Some of these results are doubtful; see the notes after them."], "notes_on_the_results": {"doubts": ["Its highest saddle lies below the free reactants in electronic energy, where transition-state theory overstates the rate. No barrier was sought on the way into the complex before it."]}, "run_times": ["search over shapes, conformers and spins, with the learned potential OrbMol-v2, 4 runs (2 to 15 atoms): 10 to 60 s each on 4 vCPUs (AMD EPYC).", "ωB97X-D3(BJ) relaxations and vibrations, and single points in four functionals, in PySCF (5 atoms): 859 s on 16 vCPUs (AMD EPYC).", "ωB97X-D3(BJ) relaxations and vibrations, and single points in four functionals, in PySCF, 2 runs (2 to 12 atoms): 8 to 201 s each on 4 vCPUs (AMD EPYC).", "ωB97X-D3(BJ) relaxations and vibrations, and single points in four functionals, in PySCF (15 atoms): 4,219 s on 8 vCPUs (AMD EPYC).", "search for a reaction's path, with the learned potential OrbMol-v2, 2 runs (17 atoms): 444 to 512 s each on 16 vCPUs (AMD EPYC).", "ωB97X-D3(BJ) saddle search and vibrations, and single points in four functionals, in PySCF (17 atoms): 1,328 s on 16 vCPUs (AMD EPYC).", "ωB97X-D3(BJ) relaxation of a complex, its vibrations, and single points in four functionals, in PySCF (17 atoms): 3,297 s on 16 vCPUs (AMD EPYC)."]}